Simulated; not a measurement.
{"formula": "Y2GeRuO8", "space_group": "C2", "property": "magnetic ordering temperature, exchange couplings and magnons", "method": {"name": "r²SCAN fit to collinear orders' energies, with a classical Monte Carlo", "program": "The DFT code and UppASD 6.0.2", "known_error": "On insulators in our tests, it came within a quarter of the measured ordering temperature for 8 of 17, and was mostly too high."}, "notes": ["These values belong to the calculated collinear order, which may well not be the real one, and another order would have others.", "The couplings are from the energies of collinear orders, with the relaxed crystal held. 10 runs were made, in cells of up to 24 atoms. The k-meshes have 63 to 80 points.", "They are fitted to E = −Σ J e·e over pairs of unit vectors, so a positive J favours parallel spins. There are 5 couplings, out to 6.9 Å, which take in those of longer bonds. They have as many terms as there are energies, so nothing tests the fit.", "The model leaves out anisotropy, which can hold a collinear order against a small gain.", "The Curie–Weiss temperature is much rougher than an ordering temperature, and can have the wrong sign where couplings compete.", "A coupling's neighbours are the number of such pairs that an atom of its first site has, on average.", "With the same couplings, quantum spins S would have mean-field and Curie–Weiss temperatures (S + 1)/S times as large as these classical ones.", "The remaining notes are on the crystal's structure and ground state.", "r²SCAN can choose the wrong magnetic order, or give one to a crystal that really has none."], "caution": "Some of these results are doubtful; see the notes after them.", "values": {"neel_temperature_K": null, "mean_field_temperature_K": null, "curie_weiss_temperature_K": -90, "model_keeps_the_order": false, "magnon_bandwidth_meV": null, "mean_spins_with_what_they_induce_μB": {"Ru": 2.0}, "chief_couplings": [{"pair": "Ru–Ru", "distance_Å": 4.92, "neighbours": 2, "spins": "opposed", "J_meV": -4.74}, {"pair": "Ru–Ru", "distance_Å": 5.22, "neighbours": 2, "spins": "opposed", "J_meV": -4.18}, {"pair": "Ru–Ru", "distance_Å": 6.53, "neighbours": 4, "spins": "parallel", "J_meV": 0.09}, {"pair": "Ru–Ru", "distance_Å": 6.66, "neighbours": 4, "spins": "opposed", "J_meV": -0.14}, {"pair": "Ru–Ru", "distance_Å": 6.92, "neighbours": 2, "spins": "parallel", "J_meV": -2.67}]}, "structure": {"cell": {"a": 6.92, "b": 11.075, "c": 4.92, "beta": 131.24}, "sites": [["Y", "2a", 0, 0, 0], ["Y", "2b", 0, 0.2653, 0.5], ["Ge", "2a", 0, 0.5118, 0], ["Ru", "2b", 0, 0.724, 0.5], ["O", "4c", 0.1434, 0.8337, 0.4064], ["O", "4c", 0.1571, 0.4247, 0.9], ["O", "4c", 0.2183, 0.5976, 0.4112], ["O", "4c", 0.2259, 0.1712, 0.0533]], "relaxed_in": "r²SCAN", "starting_structure": "a guess, made by putting other elements into another crystal's structure, and relaxing or resizing it with learned potentials"}, "ground_state": {"method": "r²SCAN", "program": "dft", "energy_above_hull_meV_per_atom": 18, "magnetic_order": "antiferromagnetic"}, "notes_on_the_results": {"notes": ["All of one atom's couplings add up to: Ru +13.4 meV. In such a sum each counts as positive where it favours this order. In the model, parallel spins lie 18 meV per spin above this order, with the structure held.", "Cooled in UppASD, the model ends in a spiral or canted state, 0.11 meV per spin below this order. That gain is 1.7% of the cooled state's energy. In that state the Ru–Ru pairs at 4.92 Å that are opposed in this order have a mean cosine of −0.85, and the Ru–Ru pairs at 6.92 Å that are parallel in this order have a mean cosine of +0.46.", "In a classical Monte Carlo (UppASD) the cooled state orders at 22 K, against 53 K in mean field. Since that state isn't the collinear order that was calculated, neither of its temperatures is given as a value.", "The remaining notes are on the crystal's structure and ground state.", "Without a U, the gap in r²SCAN of a compound with moments on an open d shell can be several times too narrow.", "The ground state leaves out spin–orbit coupling, which is strong on Ru, and can change or remove the moments, and with them the order and any gap."]}, "run_times": {"this_property": ["r²SCAN single point, 10 runs (24 atoms, spin-polarised): from 16 s (63 k-points) to 33 s (80 k-points) on 16 vCPUs (AMD EPYC), summing to 4.0 min.", "UppASD, classical Heisenberg Monte Carlo temperature scan with the model's ground state (2 spins and 14 couplings per cell, supercells of some thousands of spins): 35 s on 16 vCPUs (Intel Xeon).", "Together these used 73 vCPU-minutes."]}}